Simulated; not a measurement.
{"formula": "Ra2MoO3F4", "space_group": "Cc", "property": "Bader charges", "method": {"name": "r²SCAN, with Bader's analysis of the density", "program": "our DFT code", "known_error": "In our tests on over 100 crystals, our DFT code's and VASP's mean charges of an element differed by 0.01 e in the median, and by about 0.3 e at most, in perchlorates, where our DFT code's match a calculation with all the electrons."}, "notes": ["Sites are numbered by element in the order of the structure's list, and are given only where an element's atoms differ by 0.05 e or more.", "A Bader charge is not an oxidation state: in a salt it's usually smaller, and in an alloy it also counts how the atoms share the space.", "Our own script averages the atoms' charges, and gives any maximum of the density on a bond between two like atoms of a non-metal or metalloid to those atoms.", "The values leave out spin–orbit coupling.", "The remaining notes are on the crystal's structure and ground state.", "Nearly all the compounds of Ra from which the hull is built are copies of like elements' compounds, so a missing competing phase is likelier than usual.", "In a wide-gap oxide of Ti, V, Nb, Ta, Mo or W, the gap in r²SCAN is typically 0 to 15% below the measured edge of absorption, by our tests."], "values": {"mean_charges_e": {"Ra": 1.76, "Mo": 2.87, "O": -1.02, "F": -0.83}, "charges_of_unlike_sites_e": {"O1": -0.96, "O2": -1.01, "O3": -1.09, "F1": -0.81, "F2": -0.87, "F3": -0.78, "F4": -0.87}, "mean_basin_volumes_Å3": {"Ra": 26.9, "Mo": 8.7, "O": 14.7, "F": 15.1}}, "structure": {"cell": {"a": 11.693, "b": 9.65, "c": 7.334, "beta": 126}, "sites": [["Ra", "4a", 0, 0.1189, 0], ["Ra", "4a", 0.205, 0.3219, 0.6786], ["Mo", "4a", 0.3809, 0.0324, 0.561], ["O", "4a", 0.0522, 0.413, 0.1784], ["O", "4a", 0.2841, 0.178, 0.4011], ["O", "4a", 0.3673, 0.055, 0.7931], ["F", "4a", 0.1871, 0.0791, 0.888], ["F", "4a", 0.3161, 0.4656, 0.0589], ["F", "4a", 0.4521, 0.1673, 0.1761], ["F", "4a", 0.4982, 0.3489, 0.8756]], "relaxed_in": "r²SCAN", "starting_structure": "a guess, made by putting other elements into another crystal's structure, with its cell estimated from like compounds, by learned potentials and a fit to DFT's volumes"}, "ground_state": {"method": "r²SCAN", "program": "our DFT code", "energy_above_hull_meV_per_atom": 0, "magnetic_order": "none"}, "run_times": {"this_property": ["Our DFT code, r²SCAN single point with Bader charges (20 atoms, 120 k-points): 17 s on 16 vCPUs (AMD EPYC)."]}}